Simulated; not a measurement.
{"formula": "CmSbBr6", "space_group": "C2", "property": "effective masses", "method": {"name": "r²SCAN+rVV10 without spin–orbit coupling or phonons, as the bare bands' conductivity masses, averaged over each edge's carriers at 300 K", "program": "The DFT code and BoltzTraP2 26.3.1", "known_error": "We have no test on magnets or on bands as narrow as its electrons', whose masses depend strongly on the functional, and whose real carriers often hop as small polarons."}, "notes": ["The layers lie in the ab plane.", "A carrier's mass is the harmonic mean over directions.", "The distance to the next band is the least at one k-point, among the states within 0.1 eV of the edge.", "A density-of-states mass is that of one band with both spins which would hold as many carriers.", "The moments are held in their order, which a real crystal may have lost at 300 K. Another order, even of nearly the same energy, can halve or double a heavy mass.", "Values are capped at 50 mₑ. A heavier mass is only rough, and the interpolation's noise can make it far too light.", "In reality an actinide's 5f bands are much changed by spin–orbit coupling and by correlation, which are left out, so the figures for any edge that is made of them are only a rough guide.", "Coordinates of k are in the reciprocal axes of the conventional cell.", "The remaining notes are on the crystal's structure and ground state.", "Nearly all the compounds of Cm from which the hull is built are copies of like elements' compounds, so a missing competing phase is likelier than usual.", "The gap of a halide in r²SCAN+rVV10 is typically 25 to 35% too narrow, by our tests.", "With spin–orbit coupling a gap in r²SCAN+rVV10 is usually too narrow, so it needn't be nearer the real one than the gap without.", "r²SCAN+rVV10 can choose the wrong magnetic order, or give one to a crystal that really has none."], "caution": "The crystal's structure or ground state is in some doubt; see the notes after the results.", "values": {"electron_mass_mₑ": 48, "electron_masses_by_direction_mₑ": {"at 8° from the normal to the bc plane": 35, "along b": 42, "at 8° from c": "over 50"}, "electron_mass_within_layers_mₑ": 39, "electron_density_of_states_mass_mₑ": 15, "effective_density_of_conduction_states_at_300_K_per_cm3": 1.5e+21, "conduction_bottom_at": "zone-boundary point k = (0.5, 0.5, −0.5)", "distance_to_the_next_conduction_band_of_its_spin_eV": 0.0, "distance_to_the_conduction_bottom_of_the_other_spin_eV": 0.35, "hole_mass_mₑ": 2.0, "hole_masses_by_direction_mₑ": {"at 18° from the normal to the bc plane": 1.3, "at 18° from c": 2.6, "along b": 3.4}, "hole_mass_within_layers_mₑ": 2.1, "hole_density_of_states_mass_mₑ": 2.6, "effective_density_of_valence_states_at_300_K_per_cm3": 1e+20, "valence_top_at": "near k = (0.24, 0, 0.25)", "distance_to_the_next_valence_band_of_its_spin_eV": 0.58, "distance_to_the_valence_top_of_the_other_spin_eV": 0.06}, "structure": {"cell": {"a": 7.145, "b": 12.349, "c": 6.753, "beta": 110.49}, "sites": [["Cm", "2a", 0, 0, 0], ["Sb", "2a", 0, 0.3328, 0], ["Br", "4c", 0.2375, 0.169, 0.2575], ["Br", "4c", 0.2419, 0.3361, 0.7496], ["Br", "4c", 0.2495, 0.9938, 0.7479]], "relaxed_in": "r²SCAN+rVV10", "starting_structure": "a guess, made by putting other elements into another crystal's structure, with its cell estimated from like compounds, by learned potentials and a fit to DFT's volumes"}, "ground_state": {"method": "r²SCAN+rVV10", "program": "dft", "energy_above_hull_meV_per_atom": 36, "magnetic_order": "ferromagnetic", "kind_of_order_is_decided_in_this_method": false}, "notes_on_the_results": {"notes": ["Electrons, whose edge lies at the zone-boundary point k = (0.5, 0.5, −0.5): 35.3 mₑ at 8° from the normal to the bc plane, 41.9 along b and 100 at 8° from c, with a harmonic mean of 48.2. Within the layers the mass runs from 36.4 mₑ along a to 41.9 along b, with a harmonic mean of 38.9. Their density-of-states mass, that of one band with both spins which would hold as many carriers as all their valleys do, is 15.5 mₑ. At the edge's own wavevector, the next band of its spin lies 0.08 eV higher. Among the states within 0.1 eV of the edge, that vertical distance falls to zero. The other spin's edge lies about 0.35 eV higher.", "The remaining notes are on the crystal's structure and ground state.", "The magnetic order is undecided, since the lowest states are too close to rank with confidence."]}, "run_times": {"this_property": ["r²SCAN+rVV10 single point with band energies, 6 runs (8 atoms, 160 k-points, spin-polarised): from 55 s (bands at 1 k-point) to 2.8 min (bands at 282 k-points) on 16 vCPUs (Intel Xeon), summing to 12 min.", "BoltzTraP2, band interpolation and Boltzmann transport (8 atoms, 11 bands, 571 irreducible k-points): 6 s on 4 vCPUs (AMD EPYC).", "Together these used 3.1 vCPU-hours."]}}